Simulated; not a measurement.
{"formula": "Zn2In3", "space_group": "P6_3/mmc", "property": "Bader charges", "method": {"name": "r²SCAN, with Bader's analysis of the density", "program": "our DFT code", "known_error": "In our tests on over 100 crystals, our DFT code's and VASP's mean charges of an element differed by 0.01 e in the median, and by about 0.3 e at most, in perchlorates, where our DFT code's match a calculation with all the electrons."}, "notes": ["Sites are numbered by element in the order of the structure's list, and are given only where an element's atoms differ by 0.05 e or more.", "A Bader charge is not an oxidation state: in a salt it's usually smaller, and in an alloy it also counts how the atoms share the space.", "Our own script averages the atoms' charges, and gives any maximum of the density on a bond between two like atoms of a non-metal or metalloid to those atoms.", "Electrons between the atoms, as in an electride, count as an atom's unless the density has a maximum there."], "structure": {"cell": {"a": 4.495, "c": 12.833}, "sites": [["Zn", "4f", "1/3", "2/3", 0.1505], ["In", "2b", 0, 0, 0.25], ["In", "4f", "1/3", "2/3", 0.5697]], "relaxed_in": "r²SCAN", "starting_structure": "a guess, made by putting other elements into another crystal's structure, and relaxing or resizing it with learned potentials"}, "values": {"mean_charges_e": {"Zn": -0.22, "In": 0.14}, "charges_of_unlike_sites_e": {"In1": 0.22, "In2": 0.11}, "mean_basin_volumes_Å3": {"Zn": 18.2, "In": 25.3}}, "ground_state": {"method": "r²SCAN", "program": "our DFT code", "energy_above_hull_meV_per_atom": 15, "magnetic_order": "none"}, "run_times": {"this_property": ["Our DFT code, r²SCAN single point with Bader charges (10 atoms, 484 k-points): 26 s on 4 vCPUs (AMD EPYC)."]}}